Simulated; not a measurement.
{"material": "I4/m Ti₄O₅(100) on R-3m SmSI(0001)", "family": "metals on semiconductors and insulators", "design": {"substrate": "SmSI", "film": "Ti4O5", "fit": 1}, "method": "One abrupt interface between two stoichiometric slabs in vacuum, at 0 K, with the film strained to the substrate. Indices are on the axes of each space group's standard setting. Each crystal was relaxed beforehand in r²SCAN+rVV10 in VASP. The learned potential PET-MAD ranked its faces and endings, and with D3 chose the arrangement, and but for magnetic metals and some other magnets set the film's thinning and inner displacements and each slab's far face, which DFT holds as they are. r²SCAN+rVV10 in our DFT code (PAW, 480 eV, dipole correction) relaxed up to 6 Å on each side of the interface, and the same atoms of each slab alone, for up to three pairs of endings. The values are those of the pair with the highest work of separation less the cost of its two cuts, which is the potential's less what the bare slabs gain in DFT. Band edges are those of the unstrained bulk crystals in HSE06, plus any spin–orbit shift from r²SCAN in VASP, lined up by the atoms' potentials in each slab's middle, and followed to the interface along any field there.", "check_against_measurements": {"summary": "The barriers were compared with published measurements on 249 pairs, whatever face was measured and with a pair's two barriers related by its measured gap, and were 0.45 eV off for electrons and 0.53 for holes (root mean square), with the largest misses on wide gaps. Their differences between two substrates under one metal beat predicting none, though for electrons only narrowly without the gaps of over 5 eV, but those between two metals on one substrate didn't: they were 0.44 eV off against 0.38, though 70% of those measured at 0.2 eV or more had the right sign. The works were compared with those of 62 pairs, mostly from liquid drops on ceramics or glass and then raised by 28% (the median by which the solid metals' calculated surface energies exceed their liquids' measured surface tensions), and were 0.76 J/m² too high on average, most of all on nitrides, SiC and diamond, and their differences were worse than predicting none (1.04 against 0.54 J/m²). The dipole is unchecked. Where two metals' barriers were calculated to differ by 0.65 eV or more, the measured difference was typically a third of that, so a ranking of metals is the calculation's, and may not hold in real contacts. The 25 electron barriers that were calculated at 0.6 eV or less, with 1.5 eV or more for holes, were 0.5 eV too low on average. About a fifth of the library was added after this comparison: most of its magnets, ordered alloys and semimetals, every crystal of over 24 atoms, and those with Pr, Nd or a noble gas. Eleven electron barriers with those metals, seven of them Cr's, were then 0.77 eV off, or 0.43 without Cr on BN, which was 2.2 eV too low. Three more were stopped unfinished.", "properties": {"electron barrier": {"bar": "missed, with an error in a change of substrate of 0.63 eV, against a bar of 0.40 and 1.31 for predicting no change", "least_change_taken_as_resolved": "0.65 eV"}, "hole barrier": {"bar": "missed, with an error in a change of substrate of 0.80 eV, against a bar of 0.40 and 1.71 for predicting no change", "least_change_taken_as_resolved": "0.8 eV"}}, "failed": {"a barrier's change between two metals on one substrate": "an error of 0.44 eV, against a bar of 0.40 and 0.38 for predicting no change", "work of separation": "an error in a change of 1.04 J/m², against a bar of 0.45 and 0.54 for predicting no change"}}, "known_limit": "Against measurements of liquid metals on crystals with a gap, this method's works of separation did worse than predicting no change. They are those of ideal, clean faces, and can be many times the measured ones, above all on diamond, SiC and nitrides. Where our DFT code holds a lanthanide's 4f shell in the core, it uses pslibrary's PAW files with an added f projector. That projector was set by agreement with VASP, so a repeat in VASP isn't wholly independent.", "warnings": ["The 4f electrons of Sm are held in the core, as for a trivalent atom, by pslibrary's PAW files with an added f projector that was set by agreement with VASP.", "Nothing tests how far the two crystals would react in time, or whether this interface could be grown. Other faces, endings or oxygen contents can give very different values."], "caution": "Some of these results are doubtful; see the notes after them.", "substrate": {"formula": "SmSI", "space_group": "R-3m", "lattice_lengths_A": [4.557, 4.557, 32.732], "face": "(0001)", "cells_in_the_ending": 1, "outer_planes_before_relaxing": "I, Sm at 2.0 Å, S at 2.8 Å", "on_the_relaxed_bare_face": "each element's outermost atom lies at a depth of 0.0 Å for I, 2.0 Å for Sm and 2.8 Å for S", "hse06_gap_eV": 3.18, "r2scan_rvv10_gap_without_spin_orbit_coupling_eV": 2.68, "spin_orbit_coupling_included": true, "bare_ionisation_energy_eV": 6.58, "bare_electron_affinity_eV": 3.41}, "film": {"formula": "Ti4O5", "space_group": "I4/m", "lattice_lengths_A": [6.59, 6.59, 4.143], "face": "(100)", "cells_in_the_ending": 1, "outer_planes_before_relaxing": "TiO, TiO at 0.7 Å, TiO at 1.4 Å, TiO at 2.0 Å", "on_the_relaxed_bare_face": "each element's outermost atom lies at a depth of 0.0 Å for O and 0.3 Å for Ti", "note": "The lattice lengths are the unstrained crystal's, and the bare levels the strained film's.", "bare_work_function_eV": 3.0}, "fit": "2 cells of Ti₄O₅(100) on 3 of SmSI(0001), with [011] along [10-10], in 53.9 Å² and 108 atoms; the film is strained by +3.7% and −4.8% in the plane and −0.7% along its normal", "values": {"electron_barrier_eV": 0.33, "hole_barrier_eV": 2.84, "work_of_separation_J_per_m2": 0.46, "shortest_distance_across_A": 2.82, "interface_dipole_eV": -0.74}, "standard_errors": {"electron_barrier_eV": 0.2, "hole_barrier_eV": 0.2, "interface_dipole_eV": 0.2}, "definitions": {"electron_barrier_eV": "The substrate's conduction edge less the Fermi level.", "hole_barrier_eV": "The Fermi level less the substrate's valence edge.", "work_of_separation_J_per_m2": "The energy to part the interface into two relaxed slabs, with the film still strained.", "shortest_distance_across_A": "The shortest distance between an atom of the substrate and one of the film.", "interface_dipole_eV": "How far joining raises the film's levels against the substrate's, from where a common vacuum level puts them.", "standard_errors": "Rough allowances for tied endings, a field in a slab, charge in r²SCAN's bands or a semimetal's gap on the k-mesh. They aren't statistical, and leave out the method's own error."}, "search": ["the learned potential PET-MAD, with D3's dispersion, relaxed 48 placings of 3 pairs of endings, and has a work of separation of 0.69 J/m² for this one", "SmSI ends, before relaxing and in one cell of its face, in I, Sm at 2.0 Å, S at 2.8 Å", "Ti₄O₅ ends, before relaxing and in one cell of its face, in TiO, TiO at 0.7 Å, TiO at 1.4 Å, TiO at 2.0 Å", "the potential has no spin, and was given Y in place of Sm"], "other_endings": ["in the same DFT with Ti₄O₅ ending in O, TiO at 0.7 Å, TiO at 1.3 Å, TiO at 2.0 Å, which ranks 0.20 J/m² behind: electron barrier 0.41 eV, hole barrier 2.77 eV, dipole −0.45 eV and work of separation 0.27 J/m², with a bare work function of 3.36 eV for Ti₄O₅ and O–I nearest across (its joined cell's furthest atom, of O, moved 0.38 Å)", "in the same DFT with Ti₄O₅ ending in TiO, TiO at 0.8 Å, O at 1.4 Å, TiO at 2.1 Å, which ranks 0.28 J/m² behind: electron barrier 0.40 eV, hole barrier 2.78 eV, dipole −1.16 eV and work of separation 0.41 J/m², with a bare work function of 2.64 eV for Ti₄O₅ and Ti–I nearest across (its joined cell's furthest atom, of Ti, moved 0.59 Å)"], "bonding": "shortest distance across 2.82 Å (Ti–I, the film's atom first); contacts within 1.17 times their covalent radii and 0.7 Å of both atoms' shortest: Ti–I 7.4 per nm² at 2.82–3.35 Å", "structure": {"cell_A": [[0.0, 7.892, 0.0], [-6.835, -3.946, 0.0], [0.0, 0.0, 46.08]], "symbols": "I Sm S S Sm I I Sm S S Sm I I Sm S S Sm I I Sm S S Sm I I Sm S S Sm I I Sm S S Sm I O O Ti O Ti Ti O Ti O O O Ti O Ti Ti O Ti O O O Ti O Ti Ti O Ti O O O Ti O Ti Ti O Ti O O O Ti O Ti Ti O Ti O O O Ti O Ti Ti O Ti O O O Ti O Ti Ti O Ti O O O Ti O Ti Ti O Ti O", "substrate_atoms": 36, "positions_from_the_learned_potential_A": [[-2.28, 3.95, 6.59], [-4.56, 2.63, 8.53], [-2.28, 1.32, 9.25], [-4.56, 2.63, 11.26], [-2.28, 1.32, 12.02], [-4.56, 0.0, 14.02], [-4.56, 2.63, 17.34], [-2.28, 1.32, 19.34], [-4.56, 0.0, 20.1], [-2.29, 1.24, 22.16], [-2.27, 3.85, 22.73], [-4.58, 2.61, 24.71], [-4.56, 0.0, 6.59], [-0.0, 2.63, 8.53], [-4.56, -2.63, 9.25], [-0.0, 2.63, 11.26], [-4.56, 5.26, 12.02], [-6.84, 3.95, 14.02], [-0.0, 2.63, 17.34], [-4.56, 5.26, 19.34], [-6.84, 3.95, 20.1], [-4.48, 5.3, 22.23], [-4.61, 0.03, 22.75], [-0.01, 2.67, 24.71], [-0.0, 0.0, 6.59], [-2.28, -1.32, 8.53], [-6.83, 1.32, 9.25], [-2.28, 6.58, 11.26], [-0.0, 5.26, 12.02], [-2.28, 3.95, 14.02], [-2.28, 6.58, 17.34], [-0.0, 5.26, 19.34], [-2.28, 3.95, 20.1], [-0.07, 5.3, 22.21], [-6.8, -3.9, 22.78], [-2.0, -0.84, 25.35], [-5.61, 0.88, 39.49], [-1.49, 4.06, 38.99], [-6.45, -0.59, 38.91], [-4.13, 3.43, 38.61], [-2.45, 2.4, 38.17], [-1.66, -0.19, 37.92], [-3.47, 0.62, 37.73], [-1.1, 4.73, 37.03], [-2.68, 5.93, 37.06], [-2.04, 3.11, 36.41], [-4.85, 2.18, 35.77], [-2.99, 1.46, 35.87], [-0.6, 5.6, 35.16], [-2.44, 6.35, 34.98], [-1.61, 3.85, 34.57], [-3.45, 4.6, 34.45], [-4.49, 2.82, 33.74], [-2.63, 2.09, 33.86], [-5.43, 1.18, 33.18], [-1.39, 4.21, 32.49], [-6.36, -0.47, 32.64], [-3.98, 3.68, 31.9], [-2.41, 2.44, 31.79], [-1.57, -0.05, 31.36], [-3.41, 0.72, 31.13], [-1.04, 4.85, 30.43], [-2.59, 6.09, 30.64], [-2.01, 3.17, 29.96], [-4.78, 2.29, 29.2], [-2.92, 1.56, 29.22], [-0.54, 5.66, 28.48], [-2.39, 6.43, 28.63], [-1.61, 3.86, 28.18], [-3.28, 4.88, 27.7], [-4.24, 3.21, 27.48], [-2.55, 2.19, 27.27], [-2.19, -1.1, 39.49], [-4.91, -1.86, 38.99], [-3.03, 5.33, 38.91], [-0.72, 1.46, 38.61], [-5.87, 4.38, 38.17], [-5.08, 1.78, 37.92], [-0.05, 6.54, 37.73], [-4.52, -1.19, 37.03], [-6.1, 0.01, 37.06], [-5.46, -2.81, 36.41], [-1.43, 0.21, 35.77], [-6.41, 3.43, 35.87], [-4.02, -0.32, 35.16], [-5.86, 0.43, 34.98], [-5.02, -2.07, 34.57], [-0.03, 2.63, 34.45], [-1.07, 0.85, 33.74], [-6.05, 4.06, 33.86], [-2.01, -0.79, 33.18], [-4.8, -1.71, 32.49], [-2.94, 5.46, 32.64], [-0.56, 1.71, 31.9], [-5.83, 4.41, 31.78], [-5.0, 1.92, 31.37], [-6.83, 2.68, 31.14], [-4.43, -1.07, 30.42], [-6.02, 0.14, 30.67], [-5.39, -2.76, 29.95], [-1.35, 0.33, 29.18], [-6.35, 3.54, 29.26], [-3.98, -0.24, 28.47], [-5.82, 0.48, 28.73], [-5.01, -2.06, 28.18], [-6.71, -1.05, 27.84], [-0.83, 1.24, 27.4], [-5.98, 4.16, 27.3]], "relaxed_positions_A": [[-2.28, 3.95, 6.59], [-4.56, 2.63, 8.53], [-2.28, 1.32, 9.25], [-4.56, 2.63, 11.26], [-2.28, 1.32, 12.02], [-4.56, 0.0, 14.02], [-4.56, 2.63, 17.34], [-2.28, 1.32, 19.34], [-4.56, 0.0, 20.1], [-2.24, 1.16, 22.22], [-2.36, 3.78, 22.82], [-4.61, 2.58, 24.91], [-4.56, 0.0, 6.59], [-0.0, 2.63, 8.53], [-4.56, -2.63, 9.25], [0.0, 2.63, 11.26], [-4.56, 5.26, 12.02], [-6.84, 3.95, 14.02], [0.0, 2.63, 17.34], [-4.56, 5.26, 19.34], [-6.84, 3.95, 20.1], [-4.45, 5.38, 22.27], [-4.64, 0.12, 22.84], [-0.04, 2.66, 24.85], [-0.0, 0.0, 6.59], [-2.28, -1.32, 8.53], [-6.83, 1.32, 9.25], [-2.28, 6.58, 11.26], [0.0, 5.26, 12.02], [-2.28, 3.95, 14.02], [-2.28, 6.58, 17.34], [0.0, 5.26, 19.34], [-2.28, 3.95, 20.1], [-0.17, 5.27, 22.24], [-6.71, -3.94, 22.85], [-1.99, -0.83, 25.64], [-5.56, 0.93, 39.77], [-1.44, 4.12, 39.27], [-6.4, -0.53, 39.18], [-4.08, 3.48, 38.89], [-2.4, 2.46, 38.45], [-1.61, -0.14, 38.2], [-3.42, 0.68, 38.01], [-1.05, 4.78, 37.3], [-2.63, 5.98, 37.33], [-1.99, 3.16, 36.69], [-4.8, 2.24, 36.05], [-2.94, 1.51, 36.14], [-0.55, 5.65, 35.43], [-2.39, 6.41, 35.25], [-1.56, 3.9, 34.84], [-3.4, 4.66, 34.73], [-4.44, 2.88, 34.01], [-2.58, 2.14, 34.14], [-5.38, 1.23, 33.45], [-1.33, 4.26, 32.77], [-6.32, -0.43, 32.9], [-3.92, 3.72, 32.14], [-2.36, 2.48, 32.1], [-1.54, -0.01, 31.66], [-3.33, 0.81, 31.3], [-0.99, 4.87, 30.66], [-2.55, 6.12, 30.92], [-1.94, 3.18, 30.21], [-4.73, 2.34, 29.53], [-2.86, 1.62, 29.35], [-0.53, 5.68, 28.77], [-2.39, 6.4, 28.9], [-1.58, 3.85, 28.38], [-3.27, 4.87, 27.95], [-4.29, 3.1, 27.66], [-2.51, 2.24, 27.44], [-2.14, -1.04, 39.77], [-4.85, -1.8, 39.27], [-2.98, 5.39, 39.18], [-0.66, 1.51, 38.89], [-5.81, 4.43, 38.45], [-5.03, 1.84, 38.2], [-0.0, 6.6, 38.01], [-4.47, -1.14, 37.3], [-6.05, 0.06, 37.33], [-5.4, -2.76, 36.69], [-1.38, 0.26, 36.05], [-6.36, 3.48, 36.14], [-3.96, -0.27, 35.43], [-5.81, 0.49, 35.25], [-4.97, -2.01, 34.84], [0.02, 2.68, 34.73], [-1.02, 0.9, 34.01], [-6.0, 4.11, 34.14], [-1.96, -0.74, 33.45], [-4.75, -1.66, 32.77], [-2.91, 5.48, 32.92], [-0.51, 1.75, 32.15], [-5.78, 4.46, 32.11], [-4.95, 1.97, 31.64], [-6.76, 2.8, 31.3], [-4.41, -1.05, 30.66], [-5.95, 0.23, 30.9], [-5.4, -2.72, 30.21], [-1.35, 0.31, 29.34], [-6.29, 3.6, 29.34], [-3.94, -0.25, 28.77], [-5.73, 0.61, 28.81], [-5.0, -2.07, 28.38], [-6.64, -0.96, 27.96], [-0.78, 1.28, 27.58], [-5.92, 4.21, 27.44]], "largest_force_eV_per_A": 0.075}, "notes_on_the_results": {"warnings": ["The Fermi level has reached r²SCAN's own conduction band, whose carriers hold it back, so the barriers are less sure. The edges are read just behind the relaxed atoms."]}, "run_times": ["structure search with the learned potential PET-MAD and D3 (108 atoms): 226 s on 16 vCPUs (AMD EPYC).", "r²SCAN+rVV10 potentials and edges of a bulk crystal in our DFT code (6 atoms): 8 s on 16 vCPUs (AMD EPYC).", "HSE06 band edges of a bulk crystal in our DFT code (6 atoms): 45 s on 16 vCPUs (AMD EPYC).", "r²SCAN+rVV10 relaxation of a slab in our DFT code, 7 runs (36 to 108 atoms): 72 to 513 s each on 16 vCPUs (Intel Xeon).", "r²SCAN+rVV10 single point of a slab in our DFT code, 7 runs (36 to 108 atoms): 56 to 797 s each on 16 vCPUs (Intel Xeon)."]}